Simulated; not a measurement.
{"formula": "Fr4Br3Cl", "space_group": "Pm-3m", "property": "Bader charges", "method": {"name": "r²SCAN+rVV10, with Bader's analysis of the density", "program": "our DFT code", "known_error": "In our tests on over 100 crystals, our DFT code's and VASP's mean charges of an element differed by 0.01 e in the median, and by about 0.3 e at most, in perchlorates, where our DFT code's match a calculation with all the electrons."}, "notes": ["A Bader charge is not an oxidation state: in a salt it's usually smaller, and in an alloy it also counts how the atoms share the space.", "Our own script averages the atoms' charges, and gives any maximum of the density on a bond between two like atoms of a non-metal or metalloid to those atoms.", "The values leave out spin–orbit coupling.", "The remaining notes are on the crystal's structure and ground state.", "Nearly all the compounds of Fr from which the hull is built are copies of like elements' compounds, so a missing competing phase is likelier than usual.", "The gap of a halide in r²SCAN+rVV10 is typically 25 to 35% too narrow, by our tests.", "With spin–orbit coupling a gap in r²SCAN+rVV10 is usually too narrow, so it needn't be nearer the real one than the gap without."], "structure": {"cell": {"a": 7.303}, "sites": [["Fr", "1a", 0, 0, 0], ["Fr", "3c", 0, 0.5, 0.5], ["Br", "3d", 0.5, 0, 0], ["Cl", "1b", 0.5, 0.5, 0.5]], "relaxed_in": "r²SCAN+rVV10", "starting_structure": "a guess, made by putting other elements into another crystal's structure, with its cell estimated from like compounds, by learned potentials and a fit to DFT's volumes"}, "values": {"mean_charges_e": {"Fr": 0.85, "Br": -0.84, "Cl": -0.87}, "mean_basin_volumes_Å3": {"Fr": 46.1, "Br": 47.4, "Cl": 42.9}}, "ground_state": {"method": "r²SCAN+rVV10", "program": "our DFT code", "energy_above_hull_meV_per_atom": 59, "magnetic_order": "none"}, "notes_on_the_results": {"notes": ["The basins leave out 5% of the cell, where the density is under 0.001 electrons per bohr³."]}, "run_times": {"this_property": ["Our DFT code, r²SCAN+rVV10 single point with Bader charges (8 atoms, 5×5×5 k-mesh): 25 s on 4 vCPUs (Intel Xeon)."]}}